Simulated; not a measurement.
{"step": "Si–Si + a free H atom → Si• + H–Si, or a bridge of H", "site": "a vacancy of O", "place": "1.9 Å into the amorphous SiO₂ from interface 1, orthorhombic HfO₂(100) under amorphous SiO₂", "stack": "orthorhombic HfO₂(100) on amorphous SiO₂", "series": ["the reactions of one O vacancy (at O254, a vacancy of O) in a stack of orthorhombic HfO₂(100) on amorphous SiO₂, by the reagent", "the step Si–Si + a free H atom → Si• + H–Si, or a bridge of H, at the O vacancy of amorphous SiO₂ in a stack of orthorhombic HfO₂(100) on amorphous SiO₂, by its depth at interface 1, orthorhombic HfO₂(100) under amorphous SiO₂", "Si–Si + a free H atom → Si• + H–Si, or a bridge of H, at the vacancy that O254 leaves in a stack of orthorhombic HfO₂(100) on amorphous SiO₂, and in stacks of the same bonding, by the share of Zr among Hf and Zr"], "model": "The clean cell has 261 atoms and is 11.3 × 11.3 Å in the plane. It repeats 13 Å of orthorhombic HfO₂ and 13 Å of amorphous SiO₂, with no vacuum. The periodic stack has 13 Å of orthorhombic HfO₂(100), at its own lattice, and 13 Å of amorphous SiO₂, with two abrupt interfaces and no hydrogen. The crystal's longest axis is normal to the interfaces, so it is polarised along them, and not across them. The glass was melted and quenched between the crystal's faces, with springs to keep the crystal whole, on the learned potential NEP89, and then annealed on the learned potential PET-MAD, while a restraint kept the layers from polarising along the normal. This one was chosen from 8 that r²SCAN relaxed, by their energies, gaps, built-in fields and odd coordinations. r²SCAN aged it by keeping whichever of 210 local disturbances lowered it, and relaxed its atoms and its period. It is one model of many possible local structures.", "method": "Plane-wave PAW DFT, with waves that fade out about a cutoff of 510 eV and end at 561, the one k-point (¼, ¼, ¼) and 0.01 eV of Gaussian smearing. A model of springs sketched routes for this step, with its possible partners and the sides from which they meet. PET-MAD and another learned potential followed those, and proposed 6 routes. The meta-GGA r²SCAN took a single point at each one's top, and relaxed the ends of each, with all atoms free in a fixed lattice.", "no_result": "No barrier could be calculated, as no route that was tried had both two stable ends and a converged band.", "each_route_in_r²SCAN": ["Its start had the H atom bonded to the stack, and not free.", "Its start had the H atom bonded to the stack, and not free.", "Its start had the H atom bonded to the stack, and not free.", "Its start had the H atom bonded to the stack, and not free.", "Its start had the H atom bonded to the stack, and not free.", "Its start had the H atom bonded to the stack, and not free."], "what_one_route's_ends_relaxed_to_in_r²SCAN": {"start": [{"atom": "H262", "bonds_angstrom": {"O135": 0.967}}, {"atom": "Si169", "bonds_angstrom": {"O233": 1.645, "O214": 1.682, "O242": 1.945, "Si162": 2.344}, "bond_angles_degrees": [84.7, 86.4, 107.7, 108.9, 109.0, 140.6]}, {"atom": "Si162", "bonds_angstrom": {"O235": 1.635, "O209": 1.641, "O210": 1.642, "Si169": 2.344}, "bond_angles_degrees": [103.2, 106.1, 108.1, 108.4, 111.5, 118.5]}], "end": [{"atom": "H262", "bonds_angstrom": {"Si169": 1.487}}, {"atom": "Si169", "bonds_angstrom": {"H262": 1.487, "O233": 1.634, "O214": 1.653, "O242": 1.695}, "bond_angles_degrees": [96.0, 97.3, 100.1, 100.9, 118.9, 136.8]}, {"atom": "Si162", "bonds_angstrom": {"O235": 1.608, "O209": 1.63, "O210": 1.641}, "bond_angles_degrees": [106.2, 107.3, 117.1]}]}, "run_times": ["r²SCAN relaxation (261 atoms): 95 s on 16 vCPUs (AMD EPYC).", "r²SCAN single point with a search for lower states in the DFT code (261 atoms): 261 s on 16 vCPUs (AMD EPYC).", "sketches of the reaction's routes from a model of springs: 5 s on 2 vCPUs (AMD EPYC).", "searches for saddles and their ends with a learned potential, and not DFT (261 atoms): 29 s on one shared H100.", "r²SCAN single point, 6 runs (261 atoms): 137 to 415 s each on 16 vCPUs (AMD EPYC, AMD EPYC 9755, Intel Xeon, Intel Xeon 6975P-C).", "r²SCAN relaxation of a reaction's end in the DFT code, 12 runs (261 atoms): 327 to 904 s each on 16 vCPUs (AMD EPYC, AMD EPYC 9755, Intel Xeon, Intel Xeon 6975P-C).", "search of the reaction's routes with the learned potential PET-MAD (261 atoms): 1,185 s on 16 vCPUs (AMD EPYC)."]}